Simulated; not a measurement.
{"material": "P-3m1 GeSb₄Te₇(0001) on R-3m Bi₂Se₃(0001)", "family": "junctions of semiconductors and insulators", "design": {"substrate": "Bi2Se3", "film": "GeSb4Te7", "fit": 1}, "method": "Our DFT code. r²SCAN+rVV10 with PAW at 480 eV and a dipole correction, on two stoichiometric slabs that meet at one interface, in vacuum. A metal's slab is about 12 Å thick, and another's about 18 to 22 Å, or less in the densest crystals. The learned potential PET-MAD, with D3, thins the strained film, relaxes each slab's far face, and searches the placings of a few stored endings. It moves a magnetic metal, and some other magnets, only as a whole, and those thin as a usual metal does. For up to three pairs of endings, DFT then relaxes up to 6 Å on each side of the interface, with the rest of the film rigid, and the same atoms of each slab alone. The values are those of the pair with the highest work of separation less the cost of its two cuts, which is the potential's less what the bare slabs gain in DFT. Band edges are the unstrained bulk crystals' in HSE06, plus spin–orbit shifts from r²SCAN in VASP where an element is as heavy as Cu (in a magnet, only with Se, Br, Te or I). They are lined up by the atoms' potentials in each slab's middle, and followed to the interface along any field there. Where a metal's carriers enter r²SCAN's own bands, they are read just behind the relaxed atoms. The crystals were relaxed once beforehand in VASP's r²SCAN+rVV10, and PET-MAD ranked their faces.", "check_against_measurements": {"summary": "The valence offsets were compared with published measurements on 103 pairs, whatever face was measured, and the conduction offsets on 40, many of them derived from measured gaps. They were 0.91 and 0.93 eV off (root mean square). Half of the valence offsets were within 0.38 eV, but 19 missed by over 1 eV, and the worst by 3.9 eV. Sorted afterwards, those with a face that is said to be made neutral by a partly filled plane, or with a warning of a field, did no better than predicting no change, and those with a gap of over 6 eV were about 1.2 eV off. The work and the dipole are unchecked. About a fifth of the library was added after this comparison: most of its magnets, ordered alloys and semimetals, every crystal of over 24 atoms, and those with Pr, Nd or a noble gas.", "properties": {"valence offset": {"bar": "missed, with a mean error in a change of 0.92 eV, against a bar of 0.35 and 1.76 for predicting no change", "least_change_taken_as_resolved": "0.95 eV"}, "conduction offset": {"bar": "missed, with a mean error in a change of 0.70 eV, against a bar of 0.35 and 1.42 for predicting no change", "least_change_taken_as_resolved": "0.95 eV"}}}, "known_limit": "Our DFT code often warns that a k-mesh, which is shifted off Γ, lacks the crystal's symmetry. For 107 bulk crystals with that warning, the HSE06 gaps were within 0.1 eV of VASP's. Its effect on the slabs is untested.", "no_result": "The band edges of bulk GeSb₄Te₇ couldn't be calculated, so no DFT was run on the interface. The electrons did not reach self-consistency.", "run_times": ["structure search with the learned potential PET-MAD and D3 (27 atoms): 72 s on 16 vCPUs (AMD EPYC).", "r²SCAN+rVV10 potentials and edges of a bulk crystal in our DFT code, 2 runs (5 to 12 atoms): 10 to 17 s each on 16 vCPUs (AMD EPYC, Intel Xeon).", "HSE06 band edges of a bulk crystal in our DFT code, 2 runs (5 to 12 atoms): 9 to 36 s each on 16 vCPUs (AMD EPYC)."]}